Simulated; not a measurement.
{"formula": "La8Bi3As3", "space_group": "C2", "property": "Bader charges", "method": {"name": "r²SCAN+rVV10, with Bader's analysis of the density", "program": "our DFT code", "known_error": "In our tests on over 100 crystals, our DFT code's and VASP's mean charges of an element differed by 0.01 e in the median, and by about 0.3 e at most, in perchlorates, where our DFT code's match a calculation with all the electrons."}, "notes": ["Sites are numbered by element in the order of the structure's list, and are given only where an element's atoms differ by 0.05 e or more.", "A Bader charge is not an oxidation state: in a salt it's usually smaller, and in an alloy it also counts how the atoms share the space.", "Our own script averages the atoms' charges, and gives any maximum of the density on a bond between two like atoms of a non-metal or metalloid to those atoms.", "Electrons between the atoms, as in an electride, count as an atom's unless the density has a maximum there.", "The values leave out spin–orbit coupling."], "caution": "The crystal's structure or ground state is in some doubt; see the notes after the results.", "values": {"mean_charges_e": {"La": 1.28, "Bi": -1.61, "As": -1.8}, "charges_of_unlike_sites_e": {"La1": 1.26, "La2": 1.33, "La3": 1.18, "La4": 1.36}, "mean_basin_volumes_Å3": {"La": 25.5, "Bi": 41.9, "As": 33.9}}, "structure": {"cell": {"a": 13.419, "b": 9.46, "c": 9.478, "beta": 134.19}, "sites": [["La", "4c", 0.0755, 0, 0.4023], ["La", "4c", 0.0828, 0.381, 0.2785], ["La", "4c", 0.1585, 0.6235, 0.7101], ["La", "4c", 0.1892, 0.7715, 0.1329], ["Bi", "2a", 0, 0.0804, 0], ["Bi", "4c", 0.2426, 0.4438, 0.1084], ["As", "2b", 0, 0.3085, 0.5], ["As", "4c", 0.1262, 0.6942, 0.3695]], "relaxed_in": "r²SCAN+rVV10", "starting_structure": "a guess, made by putting other elements into another crystal's structure, and relaxing or resizing it with learned potentials"}, "ground_state": {"method": "r²SCAN+rVV10", "program": "our DFT code", "energy_above_hull_meV_per_atom": 53, "magnetic_order": "ferromagnetic", "kind_of_order_is_decided_in_this_method": false}, "notes_on_the_results": {"notes": ["The remaining notes are on the crystal's structure and ground state.", "The magnetic order is undecided, since a rougher run with opposed spins, which are slight within the atomic spheres, ended near or below parallel spins and wasn't followed up. DFT often gives a metal weak moments that the real one lacks, so this one's may not be real."]}, "run_times": {"this_property": ["Our DFT code, r²SCAN+rVV10 single point with Bader charges (14 atoms, 6×6×6 k-mesh, spin-polarised): 3.0 min on 16 vCPUs (AMD EPYC)."]}}